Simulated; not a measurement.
{"formula": "RbCmCl4", "space_group": "P-1", "property": "effective masses", "method": {"name": "r²SCAN+rVV10 without spin–orbit coupling or phonons, as the bare bands' conductivity masses, averaged over each edge's carriers at 300 K", "program": "The DFT code and BoltzTraP2 26.3.1"}, "notes": ["A carrier's mass is the harmonic mean over directions.", "The distance to the next band is the least at one k-point, among the states within 0.1 eV of the edge.", "The moments are held in their order, which a real crystal may have lost at 300 K. Another order, even of nearly the same energy, can halve or double a heavy mass.", "Values are capped at 50 mₑ. A heavier mass is only rough, and the interpolation's noise can make it far too light.", "In reality an actinide's 5f bands are much changed by spin–orbit coupling and by correlation, which are left out, so the figures for any edge that is made of them are only a rough guide.", "Coordinates of k are in the reciprocal axes of the conventional cell.", "The remaining notes are on the crystal's structure and ground state.", "Rough estimates, from structures that learned potentials relaxed, put some other structures of this formula higher, and DFT didn't calculate them.", "Nearly all the compounds of Cm from which the hull is built are copies of like elements' compounds, so a missing competing phase is likelier than usual.", "The gap of a halide in r²SCAN+rVV10 is typically 25 to 35% too narrow, by our tests.", "With spin–orbit coupling a gap in r²SCAN+rVV10 is usually too narrow, so it needn't be nearer the real one than the gap without.", "r²SCAN+rVV10 can choose the wrong magnetic order, or give one to a crystal that really has none."], "caution": "Some of these results are doubtful; see the notes after them.", "structure": {"cell": {"a": 6.454, "b": 6.811, "c": 8.01, "alpha": 90, "beta": 93.73, "gamma": 98.89}, "sites": [["Rb", "2i", 0.2268, 0.2791, 0.0426], ["Cm", "2i", 0.1987, 0.7931, 0.4432], ["Cl", "2i", 0.0916, -0.0007, 0.7159], ["Cl", "2i", 0.1096, 0.5094, 0.6919], ["Cl", "2i", 0.3275, 0.764, 0.1325], ["Cl", "2i", 0.4076, 0.2047, 0.4172]], "relaxed_in": "r²SCAN+rVV10", "starting_structure": "a guess, made by putting other elements into another crystal's structure, with its cell estimated from like compounds, by learned potentials and a fit to DFT's volumes"}, "values": {"electron_mass_mₑ": "over 50", "electron_masses_by_direction_mₑ": {"at 7° from [110]": "over 50", "at 4° from [1−10]": "over 50", "normal to the ab plane": "over 50"}, "electron_density_of_states_mass_mₑ": 28, "effective_density_of_conduction_states_at_300_K_per_cm3": 3.6e+21, "conduction_bottom_at": "zone-boundary point k = (0.5, −0.5, 0)", "distance_to_the_next_conduction_band_of_its_spin_eV": 0.04, "hole_mass_mₑ": 5.8, "hole_masses_by_direction_mₑ": {"at 9° from the normal to the ac plane": 3.1, "at 9° from a": 6.8, "at 2° from the normal to the ab plane": 21}, "hole_density_of_states_mass_mₑ": 7.3, "effective_density_of_valence_states_at_300_K_per_cm3": 5e+20, "valence_top_at": "near k = (0.11, −0.03, 0.41)", "distance_to_the_next_valence_band_of_its_spin_eV": 0.0}, "ground_state": {"method": "r²SCAN+rVV10", "program": "dft", "energy_above_hull_meV_per_atom": 22, "magnetic_order": "antiferromagnetic"}, "notes_on_the_results": {"notes": ["Electrons, whose edge lies at the zone-boundary point k = (0.5, −0.5, 0): 130 mₑ at 7° from [110], 420 at 4° from [1−10] and 3200 normal to the ab plane, with a harmonic mean of 300. Their density-of-states mass, with all bands and valleys, is 27.6 mₑ. At the edge's own wavevector, the next band of its spin lies 0.07 eV higher. Among the states within 0.1 eV of the edge, that vertical distance falls to about 0.04 eV.", "HSE06 puts the conduction bottom at zone-boundary point k = (0.5, 0, 0), so the electrons' masses may differ from these.", "HSE06 puts the valence top at Γ, so the holes' masses may differ from these."], "on_the_method": {"known_error": "We have no test on magnets or on bands as narrow as its electrons' and holes', whose masses depend strongly on the functional, and whose real carriers often hop as small polarons."}}, "run_times": {"this_property": ["r²SCAN+rVV10 single point with band energies, 6 runs (12 atoms, 120 k-points, spin-polarised): from 1.8 min (bands at 1 k-point) to 5.3 min (bands at 320 k-points) on 16 vCPUs, summing to 18 min.", "BoltzTraP2, band interpolation and Boltzmann transport (12 atoms, 28 bands, 544 irreducible k-points): 12 s on 4 vCPUs (AMD EPYC).", "Together these used 4.8 vCPU-hours."]}}